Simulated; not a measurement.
{"material": "Pm-3m CoGa(110) on Pmc2₁ AlGaN₂(100) [wurtzite (11-20)]", "family": "metals on semiconductors and insulators", "design": {"substrate": "AlGaN2", "film": "CoGa", "fit": 1}, "method": "One abrupt interface between two stoichiometric slabs in vacuum, at 0 K, with the film strained to the substrate. Indices are on the axes of each space group's standard setting. Each crystal was relaxed beforehand in r²SCAN+rVV10 in VASP. The learned potential PET-MAD ranked its faces and endings, and with D3 chose the arrangement, and but for magnetic metals and some other magnets set the film's thinning and inner displacements and each slab's far face, which DFT holds as they are. r²SCAN+rVV10 in our DFT code (PAW, 480 eV, dipole correction) relaxed up to 6 Å on each side of the interface, and the same atoms of each slab alone, for up to three pairs of endings. The values are those of the pair with the highest work of separation less the cost of its two cuts, which is the potential's less what the bare slabs gain in DFT. Band edges are those of the unstrained bulk crystals in HSE06, plus any spin–orbit shift from r²SCAN in VASP, lined up by the atoms' potentials in each slab's middle, and followed to the interface along any field there.", "check_against_measurements": {"summary": "The barriers were compared with published measurements on 249 pairs, whatever face was measured and with a pair's two barriers related by its measured gap, and were 0.45 eV off for electrons and 0.53 for holes (root mean square), with the largest misses on wide gaps. Their differences between two substrates under one metal beat predicting none, though for electrons only narrowly without the gaps of over 5 eV, but those between two metals on one substrate didn't: they were 0.44 eV off against 0.38, though 70% of those measured at 0.2 eV or more had the right sign. The works were compared with those of 62 pairs, mostly from liquid drops on ceramics or glass and then raised by 28% (the median by which the solid metals' calculated surface energies exceed their liquids' measured surface tensions), and were 0.76 J/m² too high on average, most of all on nitrides, SiC and diamond, and their differences were worse than predicting none (1.04 against 0.54 J/m²). The dipole is unchecked. Where two metals' barriers were calculated to differ by 0.65 eV or more, the measured difference was typically a third of that, so a ranking of metals is the calculation's, and may not hold in real contacts. The 25 electron barriers that were calculated at 0.6 eV or less, with 1.5 eV or more for holes, were 0.5 eV too low on average. About a fifth of the library was added after this comparison: most of its magnets, ordered alloys and semimetals, every crystal of over 24 atoms, and those with Pr, Nd or a noble gas. Eleven electron barriers with those metals, seven of them Cr's, were then 0.77 eV off, or 0.43 without Cr on BN, which was 2.2 eV too low. Three more were stopped unfinished.", "properties": {"electron barrier": {"bar": "missed, with an error in a change of substrate of 0.63 eV, against a bar of 0.40 and 1.31 for predicting no change", "least_change_taken_as_resolved": "0.65 eV"}, "hole barrier": {"bar": "missed, with an error in a change of substrate of 0.80 eV, against a bar of 0.40 and 1.71 for predicting no change", "least_change_taken_as_resolved": "0.8 eV"}}, "failed": {"a barrier's change between two metals on one substrate": "an error of 0.44 eV, against a bar of 0.40 and 0.38 for predicting no change", "work of separation": "an error in a change of 1.04 J/m², against a bar of 0.45 and 0.54 for predicting no change"}}, "known_limit": "Against measurements of liquid metals on crystals with a gap, this method's works of separation did worse than predicting no change. They are those of ideal, clean faces, and can be many times the measured ones, above all on diamond, SiC and nitrides.", "warnings": ["Under this face, AlGaN₂'s ordered cell has planes with unlike shares of Ga and Al, where a random alloy's are alike. So its bare levels and the values belong to this ordering and ending, and needn't be the alloy's.", "CoGa is taken to have no magnetic order, and so has no spin here, whether or not r²SCAN would give it a moment.", "AlGaN₂ is a small ordered cell, which stands for a crystal whose mixed atoms are usually disordered. Its gap and band edges may differ from a random one's by a few tenths of an eV.", "Nothing tests how far the two crystals would react in time, or whether this interface could be grown. Other faces, endings or oxygen contents can give very different values."], "substrate": {"formula": "AlGaN2", "space_group": "Pmc2_1", "lattice_lengths_A": [3.141, 5.435, 5.088], "face": "(100)", "cells_in_the_ending": 1, "outer_planes_before_relaxing": "Ga₂N₂, Al₂N₂ at 1.6 Å", "on_the_relaxed_bare_face": "each element's outermost atom lies at a depth of 0.0 Å for N, 0.2 Å for Ga and 1.5 Å for Al", "hse06_gap_eV": 4.39, "r2scan_rvv10_gap_without_spin_orbit_coupling_eV": 3.55, "spin_orbit_coupling_included": true, "bare_ionisation_energy_eV": 6.97, "bare_electron_affinity_eV": 2.58}, "film": {"formula": "CoGa", "space_group": "Pm-3m", "lattice_lengths_A": [2.836, 2.836, 2.836], "face": "(110)", "cells_in_the_ending": 1, "outer_planes_before_relaxing": "CoGa, CoGa at 2.0 Å", "on_the_relaxed_bare_face": "each element's outermost atom lies at a depth of 0.0 Å for Ga and 0.4 Å for Co", "note": "The lattice lengths are the unstrained crystal's, and the bare levels the strained film's.", "bare_work_function_eV": 4.9}, "fit": "8 cells of CoGa(110) on 3 of AlGaN₂(100), with [001] along [010], in 83.0 Å² and 240 atoms; the film is strained by −4.2% and −4.9% in the plane and +3.4% along its normal", "values": {"electron_barrier_eV": 2.15, "hole_barrier_eV": 2.23, "work_of_separation_J_per_m2": 1.52, "shortest_distance_across_A": 2.02, "interface_dipole_eV": 0.16}, "standard_errors": {"work_of_separation_J_per_m2": 0.01, "electron_barrier_eV": 0.01, "hole_barrier_eV": 0.01, "interface_dipole_eV": 0.13, "shortest_distance_across_A": 0.02}, "definitions": {"electron_barrier_eV": "The substrate's conduction edge less the Fermi level.", "hole_barrier_eV": "The Fermi level less the substrate's valence edge.", "work_of_separation_J_per_m2": "The energy to part the interface into two relaxed slabs, with the film still strained.", "shortest_distance_across_A": "The shortest distance between an atom of the substrate and one of the film.", "interface_dipole_eV": "How far joining raises the film's levels against the substrate's, from where a common vacuum level puts them.", "standard_errors": "Rough allowances for tied endings, a field in a slab, charge in r²SCAN's bands or a semimetal's gap on the k-mesh. They aren't statistical, and leave out the method's own error."}, "search": ["the learned potential PET-MAD, with D3's dispersion, relaxed 32 placings of 2 pairs of endings, and has a work of separation of 1.68 J/m² for this one", "AlGaN₂ ends, before relaxing and in one cell of its face, in Ga₂N₂, Al₂N₂ at 1.6 Å", "CoGa ends, before relaxing and in one cell of its face, in CoGa, CoGa at 2.0 Å", "AlGaN₂'s indices are on its ordered cell's axes, and its (100) is the (11-20) face of its parent wurtzite"], "other_endings": ["in the same DFT with AlGaN₂ ending in Al₂N₂, Ga₂N₂ at 1.6 Å, which ranks 0.01 J/m² behind: electron barrier 2.17 eV, hole barrier 2.22 eV, dipole +0.43 eV and work of separation 1.51 J/m², with a bare ionisation energy of 6.69 eV for AlGaN₂ and Ga–N nearest across (its joined cell's furthest atom, of Ga, moved 0.90 Å)", "another pair of endings ties with the first, in this ranking or in the potential's alone, so its values could have come first"], "bonding": "shortest distance across 2.02 Å (Ga–N, the film's atom first); contacts within 1.17 times their covalent radii and 0.7 Å of both atoms' shortest: Ga–N 2.4 per nm² at 2.02–2.05 Å, Co–N 4.8 per nm² at 2.05–2.17 Å, Co–Ga 8.4 per nm² at 2.42–2.80 Å, Ga–Ga 7.2 per nm² at 2.59–2.76 Å", "structure": {"cell_A": [[0.0, 5.435, 0.0], [-15.263, 0.0, 0.0], [0.0, 0.0, 43.2]], "symbols": "Al Al N N Ga Ga N N Al Al N N Ga Ga N N Al Al N N Ga Ga N N Al Al N N Ga Ga N N Al Al N N Ga Ga N N Al Al N N Ga Ga N N Al Al N N Ga Ga N N Al Al N N Ga Ga N N Al Al N N Ga Ga N N Al Al N N Ga Ga N N Al Al N N Ga Ga N N Al Al N N Ga Ga N N Al Al N N Ga Ga N N Al Al N N Ga Ga N N Al Al N N Ga Ga N N Al Al N N Ga Ga N N Al Al N N Ga Ga N N Al Al N N Ga Ga N N Co Ga Co Ga Co Ga Co Ga Co Ga Co Ga Co Ga Co Ga Co Ga Co Ga Co Ga Co Ga Co Ga Co Ga Co Ga Co Ga Co Ga Co Ga Co Ga Co Ga Co Ga Co Ga Co Ga Co Ga Co Ga Co Ga Co Ga Co Ga Co Ga Co Ga Co Ga Co Ga Co Ga Co Ga Co Ga Co Ga Co Ga Co Ga Co Ga Co Ga Co Ga Co Ga Co Ga Co Ga Co Ga Co Ga Co Ga Co Ga", "substrate_atoms": 144, "positions_from_the_learned_potential_A": [[-7.73, 3.44, 6.79], [-5.18, 1.99, 6.79], [-9.49, 3.59, 6.58], [-6.94, 1.84, 6.58], [-5.08, 4.53, 8.1], [-7.62, 0.9, 8.09], [-7.04, 4.5, 8.15], [-9.58, 0.94, 8.15], [-7.63, 3.61, 9.74], [-5.09, 1.82, 9.74], [-9.53, 3.59, 9.71], [-6.98, 1.84, 9.71], [-5.08, 4.52, 11.29], [-7.63, 0.91, 11.29], [-7.04, 4.49, 11.29], [-9.59, 0.94, 11.29], [-7.63, 3.62, 12.86], [-5.09, 1.82, 12.86], [-9.52, 3.58, 12.86], [-6.98, 1.85, 12.86], [-5.09, 4.52, 14.43], [-7.63, 0.92, 14.43], [-7.05, 4.49, 14.43], [-9.6, 0.94, 14.43], [-7.63, 3.62, 16.0], [-5.09, 1.82, 16.0], [-9.52, 3.58, 16.0], [-6.98, 1.85, 16.0], [-5.09, 4.52, 17.57], [-7.63, 0.92, 17.57], [-7.05, 4.49, 17.57], [-9.6, 0.94, 17.57], [-7.64, 3.62, 19.14], [-5.1, 1.82, 19.1], [-9.53, 3.59, 19.15], [-6.99, 1.85, 19.14], [-5.1, 4.53, 20.66], [-7.65, 0.9, 20.7], [-7.06, 4.48, 20.72], [-9.6, 0.95, 20.74], [-7.63, 3.59, 22.3], [-5.1, 1.83, 22.15], [-9.51, 3.59, 22.31], [-6.98, 1.83, 22.26], [-5.09, 4.57, 23.69], [-7.57, 0.88, 23.83], [-6.99, 4.45, 23.82], [-9.56, 0.95, 23.91], [-2.64, 3.44, 6.79], [-0.09, 1.99, 6.79], [-4.4, 3.59, 6.58], [-1.85, 1.84, 6.58], [-15.25, 4.53, 8.1], [-2.53, 0.9, 8.09], [-1.95, 4.5, 8.15], [-4.49, 0.94, 8.15], [-2.54, 3.61, 9.74], [-15.26, 1.82, 9.74], [-4.44, 3.59, 9.71], [-1.89, 1.84, 9.71], [-15.26, 4.52, 11.29], [-2.54, 0.91, 11.29], [-1.96, 4.49, 11.29], [-4.5, 0.94, 11.29], [-2.54, 3.62, 12.86], [-0.0, 1.82, 12.86], [-4.43, 3.58, 12.86], [-1.89, 1.85, 12.86], [-0.0, 4.52, 14.43], [-2.55, 0.92, 14.43], [-1.96, 4.49, 14.43], [-4.51, 0.94, 14.43], [-2.54, 3.62, 16.0], [-0.0, 1.82, 16.0], [-4.43, 3.58, 16.0], [-1.89, 1.85, 16.0], [-0.0, 4.52, 17.57], [-2.55, 0.92, 17.57], [-1.96, 4.49, 17.57], [-4.51, 0.94, 17.57], [-2.54, 3.61, 19.14], [-15.26, 1.81, 19.14], [-4.43, 3.58, 19.12], [-1.89, 1.84, 19.15], [-0.01, 4.52, 20.71], [-2.55, 0.89, 20.7], [-1.96, 4.47, 20.73], [-4.5, 0.93, 20.63], [-2.54, 3.58, 22.3], [-0.02, 1.81, 22.3], [-4.43, 3.57, 22.21], [-1.89, 1.82, 22.29], [-15.22, 4.44, 23.87], [-2.55, 0.84, 23.82], [-1.98, 4.41, 23.89], [-4.47, 0.94, 23.6], [-12.81, 3.44, 6.79], [-10.27, 1.99, 6.79], [-14.57, 3.59, 6.58], [-12.03, 1.84, 6.58], [-10.17, 4.53, 8.1], [-12.71, 0.9, 8.09], [-12.12, 4.5, 8.15], [-14.67, 0.94, 8.15], [-12.72, 3.61, 9.74], [-10.17, 1.82, 9.74], [-14.61, 3.59, 9.71], [-12.07, 1.84, 9.71], [-10.17, 4.52, 11.29], [-12.72, 0.91, 11.29], [-12.13, 4.49, 11.29], [-14.68, 0.94, 11.29], [-12.72, 3.62, 12.86], [-10.18, 1.82, 12.86], [-14.61, 3.58, 12.86], [-12.06, 1.85, 12.86], [-10.18, 4.52, 14.43], [-12.72, 0.92, 14.43], [-12.14, 4.49, 14.43], [-14.68, 0.94, 14.43], [-12.72, 3.62, 16.0], [-10.18, 1.82, 16.0], [-14.61, 3.58, 16.0], [-12.06, 1.85, 16.0], [-10.18, 4.52, 17.57], [-12.72, 0.92, 17.57], [-12.14, 4.49, 17.57], [-14.68, 0.94, 17.57], [-12.72, 3.63, 19.12], [-10.17, 1.82, 19.15], [-14.62, 3.58, 19.14], [-12.06, 1.86, 19.13], [-10.18, 4.53, 20.73], [-12.72, 0.93, 20.67], [-12.14, 4.52, 20.67], [-14.68, 0.94, 20.72], [-12.73, 3.67, 22.24], [-10.16, 1.83, 22.35], [-14.62, 3.56, 22.28], [-12.04, 1.94, 22.23], [-10.19, 4.53, 23.86], [-12.82, 0.96, 23.62], [-12.11, 4.65, 23.66], [-14.7, 0.89, 23.82], [-8.49, 3.79, 36.22], [-10.39, 5.15, 36.62], [-10.39, 3.79, 34.24], [-8.48, 5.15, 34.29], [-8.48, 3.79, 32.21], [-10.39, 5.15, 32.24], [-10.41, 3.78, 30.18], [-8.49, 5.15, 30.18], [-8.49, 3.77, 28.21], [-10.39, 5.16, 28.07], [-10.33, 3.76, 26.19], [-8.44, 5.09, 26.14], [-4.67, 3.79, 36.22], [-6.58, 5.15, 36.62], [-6.58, 3.79, 34.24], [-4.67, 5.15, 34.29], [-4.67, 3.79, 32.21], [-6.57, 5.15, 32.24], [-6.58, 3.79, 30.17], [-4.67, 5.15, 30.17], [-4.67, 3.78, 28.15], [-6.57, 5.14, 28.09], [-6.45, 3.81, 25.69], [-4.65, 5.2, 26.2], [-0.86, 3.79, 36.22], [-2.76, 5.15, 36.62], [-2.76, 3.79, 34.24], [-0.85, 5.15, 34.29], [-0.85, 3.79, 32.21], [-2.76, 5.15, 32.24], [-2.76, 3.79, 30.18], [-0.84, 5.15, 30.18], [-0.85, 3.78, 28.2], [-2.77, 5.14, 28.11], [-2.86, 3.8, 25.68], [-0.94, 5.15, 26.18], [-12.3, 3.79, 36.22], [-14.21, 5.15, 36.62], [-14.21, 3.79, 34.24], [-12.3, 5.15, 34.29], [-12.3, 3.79, 32.21], [-14.2, 5.15, 32.24], [-14.19, 3.78, 30.17], [-12.3, 5.14, 30.13], [-12.3, 3.77, 28.08], [-14.21, 5.16, 28.05], [-14.31, 3.78, 26.13], [-12.31, 4.93, 25.67], [-8.49, 1.07, 36.22], [-10.39, 2.43, 36.62], [-10.39, 1.07, 34.24], [-8.48, 2.43, 34.29], [-8.48, 1.07, 32.21], [-10.39, 2.43, 32.24], [-10.4, 1.07, 30.16], [-8.49, 2.43, 30.19], [-8.47, 1.08, 28.18], [-10.39, 2.38, 28.08], [-10.38, 1.04, 25.88], [-8.47, 2.46, 25.85], [-4.67, 1.07, 36.22], [-6.58, 2.43, 36.62], [-6.58, 1.07, 34.24], [-4.67, 2.43, 34.29], [-4.67, 1.07, 32.21], [-6.57, 2.43, 32.24], [-6.58, 1.08, 30.19], [-4.67, 2.44, 30.18], [-4.67, 1.1, 28.2], [-6.56, 2.47, 28.03], [-6.62, 1.13, 26.16], [-4.69, 2.16, 25.19], [-0.86, 1.07, 36.22], [-2.76, 2.43, 36.62], [-2.76, 1.07, 34.24], [-0.85, 2.43, 34.29], [-0.85, 1.07, 32.21], [-2.76, 2.43, 32.24], [-2.76, 1.08, 30.2], [-0.85, 2.43, 30.19], [-0.86, 1.09, 28.19], [-2.78, 2.49, 28.07], [-2.75, 1.16, 26.22], [-0.88, 2.42, 25.83], [-12.3, 1.07, 36.22], [-14.21, 2.43, 36.62], [-14.21, 1.07, 34.24], [-12.3, 2.43, 34.29], [-12.3, 1.07, 32.21], [-14.2, 2.43, 32.24], [-14.2, 1.07, 30.15], [-12.3, 2.42, 30.12], [-12.3, 1.04, 28.02], [-14.21, 2.39, 28.04], [-14.19, 1.03, 25.81], [-12.29, 2.41, 25.92]], "relaxed_positions_A": [[-7.73, 3.44, 6.79], [-5.18, 1.99, 6.79], [-9.49, 3.59, 6.58], [-6.94, 1.84, 6.58], [-5.08, 4.53, 8.1], [-7.62, 0.9, 8.09], [-7.04, 4.5, 8.15], [-9.58, 0.94, 8.15], [-7.63, 3.61, 9.74], [-5.09, 1.82, 9.74], [-9.53, 3.59, 9.71], [-6.98, 1.84, 9.71], [-5.08, 4.52, 11.29], [-7.63, 0.91, 11.29], [-7.04, 4.49, 11.29], [-9.59, 0.94, 11.29], [-7.63, 3.62, 12.86], [-5.09, 1.82, 12.86], [-9.52, 3.58, 12.86], [-6.98, 1.85, 12.86], [-5.09, 4.52, 14.43], [-7.63, 0.92, 14.43], [-7.05, 4.49, 14.43], [-9.6, 0.94, 14.43], [-7.63, 3.62, 16.0], [-5.09, 1.82, 16.0], [-9.52, 3.58, 16.0], [-6.98, 1.85, 16.0], [-5.09, 4.52, 17.57], [-7.63, 0.92, 17.57], [-7.05, 4.49, 17.57], [-9.6, 0.94, 17.57], [-7.64, 3.62, 19.14], [-5.1, 1.82, 19.1], [-9.53, 3.59, 19.15], [-6.99, 1.85, 19.14], [-5.1, 4.53, 20.67], [-7.66, 0.9, 20.71], [-7.05, 4.48, 20.72], [-9.6, 0.95, 20.74], [-7.63, 3.59, 22.3], [-5.1, 1.83, 22.15], [-9.51, 3.59, 22.32], [-6.98, 1.84, 22.27], [-5.07, 4.56, 23.71], [-7.56, 0.89, 23.86], [-6.97, 4.46, 23.81], [-9.54, 0.93, 23.9], [-2.64, 3.44, 6.79], [-0.09, 1.99, 6.79], [-4.4, 3.59, 6.58], [-1.85, 1.84, 6.58], [-15.25, 4.53, 8.1], [-2.53, 0.9, 8.09], [-1.95, 4.5, 8.15], [-4.49, 0.94, 8.15], [-2.54, 3.61, 9.74], [-15.26, 1.82, 9.74], [-4.44, 3.59, 9.71], [-1.89, 1.84, 9.71], [-15.26, 4.52, 11.29], [-2.54, 0.91, 11.29], [-1.96, 4.49, 11.29], [-4.5, 0.94, 11.29], [-2.54, 3.62, 12.86], [-0.0, 1.82, 12.86], [-4.43, 3.58, 12.86], [-1.89, 1.85, 12.86], [-0.0, 4.52, 14.43], [-2.55, 0.92, 14.43], [-1.96, 4.49, 14.43], [-4.51, 0.94, 14.43], [-2.54, 3.62, 16.0], [-0.0, 1.82, 16.0], [-4.43, 3.58, 16.0], [-1.89, 1.85, 16.0], [-0.0, 4.52, 17.57], [-2.55, 0.92, 17.57], [-1.96, 4.49, 17.57], [-4.51, 0.94, 17.57], [-2.54, 3.61, 19.14], [-15.26, 1.82, 19.14], [-4.43, 3.58, 19.12], [-1.89, 1.84, 19.14], [-0.01, 4.52, 20.72], [-2.55, 0.9, 20.71], [-1.96, 4.48, 20.73], [-4.5, 0.93, 20.63], [-2.53, 3.58, 22.3], [-0.02, 1.81, 22.3], [-4.41, 3.57, 22.21], [-1.88, 1.82, 22.29], [-15.2, 4.43, 23.9], [-2.53, 0.85, 23.84], [-1.96, 4.42, 23.89], [-4.44, 0.92, 23.59], [-12.81, 3.44, 6.79], [-10.27, 1.99, 6.79], [-14.57, 3.59, 6.58], [-12.03, 1.84, 6.58], [-10.17, 4.53, 8.1], [-12.71, 0.9, 8.09], [-12.12, 4.5, 8.15], [-14.67, 0.94, 8.15], [-12.72, 3.61, 9.74], [-10.17, 1.82, 9.74], [-14.61, 3.59, 9.71], [-12.07, 1.84, 9.71], [-10.17, 4.52, 11.29], [-12.72, 0.91, 11.29], [-12.13, 4.49, 11.29], [-14.68, 0.94, 11.29], [-12.72, 3.62, 12.86], [-10.18, 1.82, 12.86], [-14.61, 3.58, 12.86], [-12.06, 1.85, 12.86], [-10.18, 4.52, 14.43], [-12.72, 0.92, 14.43], [-12.14, 4.49, 14.43], [-14.68, 0.94, 14.43], [-12.72, 3.62, 16.0], [-10.18, 1.82, 16.0], [-14.61, 3.58, 16.0], [-12.06, 1.85, 16.0], [-10.18, 4.52, 17.57], [-12.72, 0.92, 17.57], [-12.14, 4.49, 17.57], [-14.68, 0.94, 17.57], [-12.72, 3.63, 19.13], [-10.17, 1.82, 19.15], [-14.61, 3.59, 19.14], [-12.06, 1.87, 19.13], [-10.18, 4.52, 20.74], [-12.72, 0.94, 20.68], [-12.14, 4.53, 20.67], [-14.67, 0.94, 20.72], [-12.73, 3.68, 22.24], [-10.15, 1.83, 22.36], [-14.61, 3.56, 22.28], [-12.04, 1.95, 22.23], [-10.18, 4.53, 23.89], [-12.82, 0.99, 23.64], [-12.1, 4.68, 23.65], [-14.7, 0.88, 23.81], [-8.49, 3.79, 36.27], [-10.4, 5.15, 36.67], [-10.4, 3.78, 34.29], [-8.49, 5.14, 34.34], [-8.49, 3.79, 32.25], [-10.4, 5.14, 32.28], [-10.41, 3.78, 30.2], [-8.49, 5.15, 30.22], [-8.49, 3.77, 28.25], [-10.4, 5.16, 28.09], [-10.33, 3.76, 26.21], [-8.44, 5.08, 26.17], [-4.68, 3.79, 36.27], [-6.58, 5.15, 36.67], [-6.58, 3.78, 34.29], [-4.67, 5.14, 34.34], [-4.67, 3.79, 32.25], [-6.58, 5.14, 32.28], [-6.58, 3.78, 30.2], [-4.67, 5.15, 30.21], [-4.68, 3.78, 28.2], [-6.58, 5.14, 28.11], [-6.45, 3.8, 25.68], [-4.65, 5.18, 26.23], [-0.86, 3.79, 36.27], [-2.77, 5.15, 36.67], [-2.77, 3.78, 34.29], [-0.86, 5.14, 34.34], [-0.86, 3.79, 32.25], [-2.76, 5.14, 32.28], [-2.76, 3.79, 30.21], [-0.85, 5.15, 30.22], [-0.85, 3.77, 28.24], [-2.77, 5.14, 28.13], [-2.86, 3.8, 25.67], [-0.94, 5.14, 26.21], [-12.31, 3.79, 36.27], [-14.22, 5.15, 36.67], [-14.21, 3.78, 34.29], [-12.31, 5.14, 34.34], [-12.3, 3.79, 32.25], [-14.21, 5.14, 32.28], [-14.2, 3.78, 30.19], [-12.31, 5.14, 30.17], [-12.31, 3.77, 28.11], [-14.21, 5.15, 28.06], [-14.31, 3.77, 26.15], [-12.3, 4.92, 25.68], [-8.49, 1.07, 36.27], [-10.4, 2.43, 36.67], [-10.4, 1.07, 34.29], [-8.49, 2.43, 34.34], [-8.49, 1.07, 32.25], [-10.4, 2.43, 32.28], [-10.41, 1.06, 30.19], [-8.49, 2.42, 30.23], [-8.47, 1.08, 28.21], [-10.39, 2.38, 28.09], [-10.37, 1.03, 25.9], [-8.47, 2.46, 25.9], [-4.68, 1.07, 36.27], [-6.58, 2.43, 36.67], [-6.58, 1.07, 34.29], [-4.67, 2.43, 34.34], [-4.67, 1.07, 32.25], [-6.58, 2.43, 32.28], [-6.58, 1.07, 30.21], [-4.67, 2.43, 30.22], [-4.67, 1.1, 28.22], [-6.56, 2.48, 28.04], [-6.62, 1.11, 26.18], [-4.7, 2.12, 25.19], [-0.86, 1.07, 36.27], [-2.77, 2.43, 36.67], [-2.77, 1.07, 34.29], [-0.86, 2.43, 34.34], [-0.86, 1.07, 32.25], [-2.76, 2.43, 32.28], [-2.76, 1.08, 30.22], [-0.85, 2.43, 30.23], [-0.87, 1.09, 28.22], [-2.78, 2.49, 28.08], [-2.75, 1.15, 26.23], [-0.88, 2.41, 25.85], [-12.31, 1.07, 36.27], [-14.22, 2.43, 36.67], [-14.21, 1.07, 34.29], [-12.31, 2.43, 34.34], [-12.3, 1.07, 32.25], [-14.21, 2.43, 32.28], [-14.2, 1.06, 30.17], [-12.31, 2.42, 30.16], [-12.31, 1.04, 28.06], [-14.21, 2.39, 28.05], [-14.19, 1.02, 25.83], [-12.29, 2.4, 25.94]], "largest_force_eV_per_A": 0.059}, "run_times": ["structure search with the learned potential PET-MAD and D3 (240 atoms): 639 s on 16 vCPUs (AMD EPYC).", "r²SCAN+rVV10 potentials and edges of a bulk crystal in our DFT code (8 atoms): 5 s on 16 vCPUs (AMD EPYC).", "HSE06 band edges of a bulk crystal in our DFT code (8 atoms): 7 s on 16 vCPUs (AMD EPYC).", "r²SCAN+rVV10 relaxation of a slab in our DFT code, 5 runs (96 to 240 atoms): 125 to 1,273 s each on 16 vCPUs (AMD EPYC, Intel Xeon).", "r²SCAN+rVV10 single point of a slab in our DFT code, 5 runs (96 to 240 atoms): 112 to 797 s each on 16 vCPUs (Intel Xeon)."]}